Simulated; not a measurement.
{"property": "binding of a point defect to a dislocation", "host": "Au", "host_structure": "fcc", "dislocation": "1/2⟨110⟩ edge dislocation", "burgers_vector": "1/2⟨110⟩, 2.89 Å long", "line": "⟨112⟩", "glide_plane": "{111}", "defect": "Zn in place of Au", "series": ["Substitutes for Au, and its vacancy, at the 1/2⟨110⟩ edge dislocation in Au, by defect", "Zn in place of Au at the dislocations of Au, by dislocation", "Substitutional Zn at the 1/2⟨110⟩ edge dislocation in fcc elements, by host"], "definition": "The defect's energy in the perfect crystal less that at its best place found at the core, each over the same cell without it, so that a positive value means attraction. The defect is defined by the atoms added and removed, and may take any shape.", "cell": "A periodic cell of 744 atoms, 10.0 Å long along the line, has two straight dislocations of opposite sign. Each lies 26 Å from the nearest other, and the cell was strained to cancel its mean normal stresses across the line, which leaves shear stresses of up to 0.5 GPa. Like dislocations repeat every 45 Å on a glide plane, which makes a split or spread core narrower than a lone one. One dislocation takes the defect.", "method": "Plane-wave PAW DFT in our DFT code, at 0 K, with no vibrations or spin–orbit coupling. Every run has a cutoff of 330 eV (the middle of its fade, and below the program's default for many elements), with our DFT code's larger frozen core for Au, and Gaussian smearing of 0.25 eV. PBEsol relaxed the structures, at its own lattice. The values in r²SCAN and RPBE are single points on those, scaled to each one's own volume. Each supercell's energy follows our DFT code's search for lower electronic states, magnetic ones included. The reference is a perfect supercell of 288 atoms with the same length along the line. Forces are under 0.02 eV/Å, with the atoms over 12 Å across the line from the defect held, on a 1×1×2 k-mesh that is shifted by a quarter step. Half-shifted meshes of 2×2×6 and 3×3×6 in the two cells, run from the same moments with no new search, change PBEsol's binding by +0.04 eV, which is added to each method's value. They also decide between places within 0.08 eV.", "search": "At the core the learned potential PET-MAD made 38 relaxations, from unlike sites and from random leaps. DFT relaxed 4 structures: the lowest of those and some sites picked for their strain or bonding. The perfect crystal was searched likewise, with 1 in DFT.", "known_errors": "This kind of calculation narrowly missed its check against measurements. r²SCAN gave 9 of 13 bindings within a factor of 1.5 (median error 18%), while H in Al, N in Fe, O in Ta and Ag in Al were 36 to 70% too weak. Differences between like cases had 13 of 16 signs right, but a median error of 53%, where 50% was allowed. That covers only the hosts Al, Fe, Ni, Cu, Ag, Ta and W. In a test with embedded-atom potentials, this cell bound a vacancy 16% more strongly in Al and 26% more strongly in Cu than a cell over twice as wide. In 5 DFT repeats, a line at least half as long again changed the binding by 0.015 eV (3%) on average. In 11 random cases, a search twice as wide and from another seed changed none by over 0.03 eV (3%). On nine bindings in Al, Cu, Mo and W, eight of them in smaller cells, r²SCAN in VASP differed by 0.012 eV (2%) on average, and by at most 0.035 eV (9%). On 27 in Al, Nb and Ta it differed by 0.029 eV (4%) on average, and most for Fe, whose moments differed too: by 0.12 eV (14%) in Ta, and by 0.23 eV in Nb, where our DFT code found no binding. In 58 tests of r²SCAN, PBEsol and RPBE on small cells, these settings gave forces within 0.5% of those at 600 eV with the default cores.", "binding_energy_eV": {"PBEsol": 0.13, "r²SCAN": 0.14, "RPBE": 0.11}, "agreement": "All find attraction. They span 0.03 eV, or 24% of their mean size.", "by_place": {"about": "PBEsol's binding at each unlike place that it relaxed, on the relaxations' mesh, plus the finer meshes' change of the best place's binding. So the other rows can be 0.1 eV off.", "columns": ["x from the core's middle (Å)", "y", "the clean site's volume (% over the crystal's)", "nearest atoms", "binding (eV)"], "rows": [[-4.2, -0.9, -1.4, "11 Au at 2.67–2.95 Å", 0.13], [-5.6, -0.9, -1.3, "11 Au at 2.67–2.95 Å", 0.12], [15.3, -0.4, 0.0, "12 Au at 2.81–2.88 Å", -0.01, "between the dislocations"], [-4.7, 1.6, 5.3, "12 Au at 2.71–3.26 Å", -0.04]]}, "structures_in_PBEsol": {"about": "Of the main states. Atoms are given in Å from the guest, with z along the line, and at the core y normal to {111}. The crystal's nearest neighbours are 2.89 Å apart. A Löwdin charge depends on its basis, and suits only a comparison of the two places.", "clean_core": {"atoms_unlike_the_crystal's_by_common_neighbour_analysis_in_5.00_ang_of_line": {"hcp": 10, "other": 9}}, "at_the_core": {"ang_from_the_core's_middle": 4.3, "side": "the extra half-plane's (compressed)", "clean_site's_Voronoi_volume_percent_over_the_crystal's": -1.4, "nearest_atoms": "11 Au at 2.67–2.95 Å", "ang_off_its_site": 0.03, "host_atoms_that_moved_over_0.3_bonds": 0, "Lowdin_charge_e": 0.86, "moment_added_to_the_cell_muB": 0.0, "atoms": ["Zn 0.00 0.00 0.00", "Au 2.67 0.06 -0.13", "Au -2.67 0.12 0.17", "Au -1.34 0.05 -2.35", "Au 1.33 0.05 2.36", "Au -0.52 2.35 1.30", "Au 1.00 2.35 -1.11", "Au 1.31 -2.35 -0.79", "Au -1.48 -2.31 -0.71", "Au 1.37 0.01 -2.58", "Au -0.08 -2.37 1.73", "Au -1.39 0.02 2.60", "Au -2.10 2.50 -1.23", "Au 2.59 2.43 1.41", "Au 2.72 -2.39 1.68", "Au -0.09 -2.39 -3.26", "Au -2.90 -2.30 1.82"]}, "in_the_perfect_crystal": {"nearest_atoms": "12 Au at 2.85 Å", "ang_off_its_site": 0.0, "host_atoms_that_moved_over_0.3_bonds": 0, "Lowdin_charge_e": 0.86, "moment_added_to_the_cell_muB": 0.0, "atoms": ["Zn 0.00 0.00 0.00", "Au 1.42 2.32 0.82", "Au -1.43 2.32 0.82", "Au 2.85 0.00 0.00", "Au 1.42 -2.32 -0.82", "Au 0.00 2.32 -1.64", "Au -2.85 0.00 0.00", "Au 0.00 -2.33 1.64", "Au -1.42 -2.33 -0.82", "Au 1.42 0.00 2.47", "Au -1.42 0.00 -2.47", "Au 1.42 0.00 -2.47", "Au -1.43 0.00 2.47", "Au 2.89 2.36 -1.67", "Au -2.89 -2.36 1.67", "Au 2.89 -2.36 1.67", "Au 0.00 2.36 3.34", "Au -2.89 2.36 -1.67", "Au 0.00 -2.36 -3.34"]}}, "run_times": ["PBEsol relaxation of the host alone in the dipole's cell, with a search for lower electronic states, in our DFT code (744 atoms): 308 s on one H100.", "a search of a defect's sites and shapes, with the learned potential PET-MAD, 2 runs (288 to 744 atoms): 81 to 100 s each on 16 vCPUs (Intel Xeon).", "PBEsol relaxation of the defect in the dipole's cell, with a search for lower electronic states, in our DFT code, 4 runs (744 atoms): 239 to 260 s each on one H100.", "PBEsol single point of the host alone in the dipole's cell, on a finer mesh, in our DFT code (744 atoms): 249 s on one H100.", "PBEsol single point of the defect in the dipole's cell, on a finer mesh, in our DFT code, 2 runs (744 atoms): 151 to 252 s each on one H100.", "r²SCAN single point of the defect in the dipole's cell, with a search for lower electronic states, in our DFT code (744 atoms): 335 s on one H100.", "r²SCAN single point of the host alone in the dipole's cell, with a search for lower electronic states, in our DFT code (744 atoms): 338 s on one H100.", "RPBE single point of the defect in the dipole's cell, with a search for lower electronic states, in our DFT code (744 atoms): 217 s on one H100.", "RPBE single point of the host alone in the dipole's cell, with a search for lower electronic states, in our DFT code (744 atoms): 200 s on one H100.", "PBEsol relaxation of the host alone in the perfect supercell, with a search for lower electronic states, in our DFT code (288 atoms): 30 s on one H100.", "PBEsol relaxation of the defect in the perfect supercell, with a search for lower electronic states, in our DFT code (288 atoms): 34 s on one H100.", "PBEsol single point of the host alone in the perfect supercell, on a finer mesh, in our DFT code (288 atoms): 30 s on one H100.", "PBEsol single point of the defect in the perfect supercell, on a finer mesh, in our DFT code (288 atoms): 32 s on one H100.", "r²SCAN single point of the defect in the perfect supercell, with a search for lower electronic states, in our DFT code (288 atoms): 43 s on one H100.", "r²SCAN single point of the host alone in the perfect supercell, with a search for lower electronic states, in our DFT code (288 atoms): 42 s on one H100.", "RPBE single point of the defect in the perfect supercell, with a search for lower electronic states, in our DFT code (288 atoms): 50 s on one H100.", "RPBE single point of the host alone in the perfect supercell, with a search for lower electronic states, in our DFT code (288 atoms): 31 s on one H100."]}